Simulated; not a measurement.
{"formula": "Hf5Ru6Ga", "space_group": "Immm", "property": "Bader charges", "method": {"name": "r²SCAN, with Bader's analysis of the density", "program": "our DFT code", "known_error": "In our tests on over 100 crystals, our DFT code's and VASP's mean charges of an element differed by 0.01 e in the median, and by about 0.3 e at most, in perchlorates, where our DFT code's match a calculation with all the electrons."}, "notes": ["Sites are numbered by element in the order of the structure's list, and are given only where an element's atoms differ by 0.05 e or more.", "A Bader charge is not an oxidation state: in a salt it's usually smaller, and in an alloy it also counts how the atoms share the space.", "Our own script averages the atoms' charges, and gives any maximum of the density on a bond between two like atoms of a non-metal or metalloid to those atoms.", "Electrons between the atoms, as in an electride, count as an atom's unless the density has a maximum there.", "The values leave out spin–orbit coupling."], "values": {"mean_charges_e": {"Hf": 1.59, "Ru": -1.36, "Ga": 0.23}, "charges_of_unlike_sites_e": {"Ru1": -1.3, "Ru2": -1.4}, "mean_basin_volumes_Å3": {"Hf": 12.5, "Ru": 19.9, "Ga": 13.6}}, "structure": {"cell": {"a": 4.51, "b": 6.405, "c": 13.537}, "sites": [["Hf", "2a", 0, 0, 0], ["Hf", "4i", 0, 0, 0.341], ["Hf", "4j", 0.5, 0, 0.1686], ["Ru", "4h", 0, 0.2528, 0.5], ["Ru", "8l", 0, 0.2496, 0.1668], ["Ga", "2d", 0.5, 0, 0.5]], "relaxed_in": "r²SCAN", "starting_structure": "a guess, made by putting other elements into another crystal's structure, and relaxing or resizing it with learned potentials"}, "ground_state": {"method": "r²SCAN", "program": "our DFT code", "energy_above_hull_meV_per_atom": 0, "magnetic_order": "none"}, "run_times": {"this_property": ["Our DFT code, r²SCAN single point with Bader charges (12 atoms, 480 k-points): 18 s on 16 vCPUs (AMD EPYC)."]}}